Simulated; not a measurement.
{"title": "Cl dissolved in ordered Ta₄N₃, between its sites and at its vacancies", "series": ["Cl in conducting nitrides, at vacancies", "Cl in conducting nitrides, between the sites", "Light impurities in ordered Ta₄N₃, at N vacancies", "Light impurities in ordered Ta₄N₃, between the sites"], "method": "Plane-wave PAW DFT in VASP 6.6.1, in a neutral periodic cell of the ideal crystal, of fixed size, with no spin–orbit coupling. The supercells have no spin, though PBEsol tested the guest's main structures for a moment. The learned potentials PET-MAD-S 1.6 and PET-OMat-S 1.0 proposed structures and shaped the optimiser's steps, and give none of the values. r²SCAN relaxed them with quicker settings: a coarse 2×2×2 k-mesh, a smearing of 0.2 eV, a cutoff of 400 eV, and softer PAW datasets, some with fewer semicore shells. Those also gave the guest's force constants, by central differences with the host held still. Its final energies are single points at 500 eV, with the recommended or harder datasets, on a 5×5×5 mesh in the coarse mesh's density (Harris's energy), extrapolated from a smearing of 0.1 eV to none. For those each structure was given any symmetry that it had within 0.1 Å, and stretched to those datasets' lattice, which was relaxed at 800 eV. r²SCAN+rVV10, PBEsol and RPBE gave single points at those structures on the coarse mesh, stretched to each one's own lattice (for r²SCAN+rVV10 only to first order, by the pressure), and take r²SCAN's correction for the mesh and its force constants. Each relaxed its own gases and elements.", "search": "Each potential relaxed the guest from starts all over the crystal and within 2.8 Å of each vacancy, and shook the lowest forms. Forms with a neighbour of another element in the vacancy, and the guest at that neighbour's site, were also sought. r²SCAN screened the unlike low ones by single points, and relaxed the likeliest. A lower form can be missed, and the guest meets no other defect or guest. Twenty random cases were searched again, harder and from another seed but with the same potentials. They gave no lower interstitial, and one trap that was 0.04 eV lower. ", "definitions": "A solution energy is that of putting one guest atom in the crystal, in the lowest form found, and is positive where that costs energy. It's static unless it has the zero-point energies, of the guest and the gas alone. At a vacancy the guest may take the empty site or lie beside it, and the removed atom joins its own pure element (N₂ gas), so those energies are lower in a crystal that is poor in that element, and the sites are not for one equilibrium. A binding energy is that gained when an interstitial guest meets a vacancy that is already there. A solubility is the guests per host atom in equilibrium with 1 bar of each named gas, for an ideal gas and guests that don't meet. Above about −2 it only says how far the guest's activity must fall for the solution to be dilute, and any compound that the guest forms with the host would cap it. Values at a temperature count the guest's own harmonic vibrations and its equivalent places, but not the host's vibrations, expansion, melting or changes of phase, which can be worth a decade or two. A relaxation volume is the defect's swelling of the crystal at a fixed shape: the rise in the cell's pressure times its volume, over the bulk modulus for an even scaling of the perfect crystal. A free crystal's can differ much where the crystal is anisotropic or its atoms shift under pressure, and a small one even in sign. The strain energy is roughly what the even swelling would release, and hasn't been taken off.", "known_errors": "We found no sound measurement for this sort of guest and host, so these values are unchecked. In tests, a still finer mesh moved solution and binding energies by up to 0.07 eV (6%) in eight cases, harder datasets at 600 eV by up to 0.04 eV (1%) in six, and a self-consistent density moved five solution energies by up to 0.03 eV (1%). Seventeen metals' vacancies were within 3% of a second program's. The fine mesh's own correction can be 0.6 eV (20 to 60%), so the other methods, which borrow it, aren't wholly independent. The cell's size wasn't tested. Relaxation volumes come from the coarse mesh, and were up to 12% off for five interstitials, and probably about 20% for copper's vacancy, though one doubtful test gave 50%.", "host": {"name": "ordered Ta₄N₃", "structure": "Nb₄N₃ type, which is rock salt with ordered vacancies on a quarter of the nitrogen sites", "space_group": "I4/mmm (139)", "r²SCAN lattice constants, Å": [4.386, 4.386, 8.591], "r²SCAN bulk modulus, under a uniform stretch with no relaxation, GPa": 327, "supercell": "112 sites, about 12 Å or more from their images", "formation energy, eV per atom": {"r²SCAN": -1.03, "r²SCAN+rVV10": -1.1, "PBEsol": -1.1, "RPBE": -0.75}, "r²SCAN mean Bader charges, e": {"Ta": 1.38, "N": -1.84}}, "forms": {"as an interstitial": {"solution energy, eV": {"from Cl₂ gas": {"static": {"r²SCAN": 3.93, "r²SCAN+rVV10": 3.76, "PBEsol": 3.77, "RPBE": 4.41}, "with zero-point energies": {"r²SCAN": 3.97, "r²SCAN+rVV10": 3.8, "PBEsol": 3.81, "RPBE": 4.45}}, "from HCl, leaving H₂": {"static": {"r²SCAN": 4.91, "r²SCAN+rVV10": 4.73, "PBEsol": 4.7, "RPBE": 5.32}, "with zero-point energies": {"r²SCAN": 4.92, "r²SCAN+rVV10": 4.74, "PBEsol": 4.71, "RPBE": 5.33}}}, "agreement": "r²SCAN, r²SCAN+rVV10, PBEsol and RPBE put the static solution energy from Cl₂ gas from 3.76 to 4.41 eV, a spread of 17% of r²SCAN's value.", "log₁₀ of the solubility in this form": {"under Cl₂": {"100 °C": {"r²SCAN": -59.2, "r²SCAN+rVV10": -56.9, "PBEsol": -57.0, "RPBE": -65.6}, "400 °C": {"r²SCAN": -35.3, "r²SCAN+rVV10": -34.0, "PBEsol": -34.1, "RPBE": -38.9}, "800 °C": {"r²SCAN": -24.2, "r²SCAN+rVV10": -23.4, "PBEsol": -23.4, "RPBE": -26.4}}, "under HCl and H₂": {"100 °C": {"r²SCAN": -72.5, "r²SCAN+rVV10": -70.1, "PBEsol": -69.8, "RPBE": -78.1}, "400 °C": {"r²SCAN": -42.9, "r²SCAN+rVV10": -41.6, "PBEsol": -41.4, "RPBE": -46.0}, "800 °C": {"r²SCAN": -29.1, "r²SCAN+rVV10": -28.2, "PBEsol": -28.1, "RPBE": -31.0}}}, "r²SCAN's lowest form": {"form": "The guest lies 1.98 Å from the nearest site, which is one of Ta.", "guest's nearest atoms' distances, Å": {"Ta": [2.5, 2.5, 2.53, 2.53, 2.53, 2.53], "N": [3.0, 3.0, 3.0, 3.0, 3.0, 3.0, 3.0, 3.0, 3.08, 3.08, 3.08, 3.08]}, "guest's Bader charge, e": -0.81, "guest's Bader volume, Å³": 15.1, "quanta of the guest's vibrations, meV": [36, 36, 40], "relaxation volume, Å³": 14.0, "strain energy of the fixed cell, eV": 0.15, "atoms around the guest (x y z from it, Å)": "Ta 0.00 0.00 2.50; Ta 0.00 0.00 -2.50; Ta 2.53 0.00 0.00; Ta 0.00 -2.53 0.00; Ta 0.00 2.53 0.00; Ta -2.53 0.00 0.00; N 2.14 0.00 2.10; N 2.14 0.00 -2.10; N 0.00 -2.14 -2.10; N 0.00 2.14 2.10; N 0.00 -2.14 2.10; N 0.00 2.14 -2.10; N -2.14 0.00 -2.10; N -2.14 0.00 2.10; N 2.18 -2.18 0.00; N 2.18 2.18 0.00; N -2.18 2.18 0.00; N -2.18 -2.18 0.00"}}, "at the N vacancy": {"site": "N has 2 kinds of site, and its lowest vacancy found is on the Wyckoff site 4d alone, and on the site 2a with the guest, so the binding energy includes that move.", "lone vacancy's formation energy, eV": {"r²SCAN": 1.89, "r²SCAN+rVV10": 2.06, "PBEsol": 2.02, "RPBE": 1.22}, "solution energy, with the making of the vacancy, eV": {"from Cl₂ gas": {"static": {"r²SCAN": 5.09, "r²SCAN+rVV10": 5.07, "PBEsol": 5.11, "RPBE": 4.96}, "with zero-point energies": {"r²SCAN": 5.13, "r²SCAN+rVV10": 5.11, "PBEsol": 5.15, "RPBE": 5.01}}, "from HCl, leaving H₂": {"static": {"r²SCAN": 6.06, "r²SCAN+rVV10": 6.04, "PBEsol": 6.05, "RPBE": 5.87}, "with zero-point energies": {"r²SCAN": 6.07, "r²SCAN+rVV10": 6.05, "PBEsol": 6.06, "RPBE": 5.88}}}, "binding energy, eV": {"static": {"r²SCAN": 0.74, "r²SCAN+rVV10": 0.75, "PBEsol": 0.68, "RPBE": 0.67}, "with zero-point energies": {"r²SCAN": 0.74, "r²SCAN+rVV10": 0.74, "PBEsol": 0.67, "RPBE": 0.66}}, "agreement": "r²SCAN, r²SCAN+rVV10, PBEsol and RPBE put the static binding energy from 0.67 to 0.75 eV, a spread of 11% of r²SCAN's value.", "log₁₀ of the vacancies per host atom that would trap half of the guests": {"100 °C": {"r²SCAN": -10.5, "r²SCAN+rVV10": -10.6, "PBEsol": -9.6, "RPBE": -9.5}, "400 °C": {"r²SCAN": -6.0, "r²SCAN+rVV10": -6.1, "PBEsol": -5.5, "RPBE": -5.5}, "800 °C": {"r²SCAN": -4.0, "r²SCAN+rVV10": -4.0, "PBEsol": -3.6, "RPBE": -3.6}}, "in r²SCAN": {"form": "The guest is on a site of N, 0.0 Å from its centre.", "guest's nearest atoms' distances, Å": {"Ta": [2.44, 2.44, 2.44, 2.44, 2.55, 2.55], "N": [3.04, 3.04, 3.04, 3.04, 3.04, 3.04, 3.04, 3.04]}, "guest's Bader charge, e": -0.98, "guest's Bader volume, Å³": 14.9, "quanta of the guest's vibrations, meV": [33, 44, 44], "relaxation volume, Å³": 11.3, "strain energy of the fixed cell, eV": 0.1, "atoms around the guest (x y z from it, Å)": "Ta 0.00 -2.44 0.00; Ta 0.00 2.44 0.00; Ta -2.44 0.00 0.00; Ta 2.44 0.00 0.00; Ta 0.00 0.00 2.55; Ta 0.00 0.00 -2.55; N 0.00 -2.17 -2.13; N 0.00 2.17 2.13; N 0.00 -2.17 2.13; N 0.00 2.17 -2.13; N -2.17 0.00 -2.13; N -2.17 0.00 2.13; N 2.17 0.00 2.13; N 2.17 0.00 -2.13"}}}, "run_times": ["a perfect crystal, relaxed in r²SCAN in VASP, 3 runs (1 to 7 atoms): 60 to 3,399 s each on 32 vCPUs (AMD EPYC, Intel Xeon).", "a perfect crystal, relaxed in PBEsol in VASP, 2 runs (1 to 7 atoms): 65 to 1,309 s each on 32 vCPUs (AMD EPYC, Intel Xeon).", "a perfect crystal, relaxed in RPBE in VASP, 2 runs (1 to 7 atoms): 53 to 1,514 s each on 32 vCPUs (AMD EPYC).", "a perfect crystal, relaxed in r²SCAN+rVV10 in VASP, 2 runs (1 to 7 atoms): 73 to 2,271 s each on 32 vCPUs (AMD EPYC, Intel Xeon).", "a reference gas, relaxed in r²SCAN in VASP, with its vibrations, 4 runs (2 atoms): 197 to 351 s each on 16 vCPUs (AMD EPYC).", "a reference gas, relaxed in PBEsol in VASP, with its vibrations, 4 runs (2 atoms): 118 to 195 s each on 16 vCPUs (AMD EPYC).", "a reference gas, relaxed in RPBE in VASP, with its vibrations, 4 runs (2 atoms): 90 to 185 s each on 16 vCPUs (AMD EPYC).", "a reference gas, relaxed in r²SCAN+rVV10 in VASP, with its vibrations, 4 runs (2 atoms): 550 to 1,448 s each on 16 vCPUs (AMD EPYC).", "single points in r²SCAN and r²SCAN+rVV10 in VASP, with Bader charges by critic2, and r²SCAN's levels on the fine mesh, 6 runs (111 to 113 atoms): 2,156 to 7,917 s each on 32 vCPUs (AMD EPYC, Intel Xeon).", "a PBEsol single point in VASP, on the coarse mesh, 6 runs (111 to 113 atoms): 511 to 997 s each on 16 vCPUs (AMD EPYC, Intel Xeon).", "a RPBE single point in VASP, on the coarse mesh, 6 runs (111 to 113 atoms): 616 to 1,144 s each on 16 vCPUs (AMD EPYC, Intel Xeon).", "a search for forms and paths with the learned potential PET-MAD-S 1.6, which only proposes structures (113 atoms): 3,321 s on 8 vCPUs (Intel Xeon).", "a search for forms and paths with the learned potential PET-OMat-S 1.0, which only proposes structures (113 atoms): 1,773 s on 8 vCPUs (AMD EPYC).", "the choice of the next runs, with any further paths from the learned potential PET-MAD-S 1.6, 23 runs: 3 to 362 s each on 4 vCPUs (AMD EPYC, Intel Xeon).", "a r²SCAN single point in VASP, to screen a proposed structure, 108 runs (111 to 113 atoms): 341 to 1,219 s each on 16 vCPUs (AMD EPYC, Intel Xeon).", "a r²SCAN relaxation in VASP, with the guest's force constants, 6 runs (112 to 113 atoms): 2,436 to 9,208 s each on 32 vCPUs (AMD EPYC, Intel Xeon).", "a r²SCAN search for a saddle in VASP, with the guest's force constants and a descent to its ends, 15 runs (113 atoms): 1,906 to 12,961 s each on 32 vCPUs (AMD EPYC, Intel Xeon).", "a r²SCAN search for a saddle in VASP, from an elastic band, with the guest's force constants and a descent to its ends, 7 runs (113 atoms): 2,307 to 35,590 s each on 32 vCPUs (AMD EPYC, Intel Xeon).", "PBEsol single points in VASP, with and without spin, 3 runs (112 to 113 atoms): 1,109 to 1,334 s each on 16 vCPUs (Intel Xeon).", "a search for single sites' forms with the learned potential PET-MAD-S 1.6, which only proposes structures (111 atoms): 581 s on 4 vCPUs (Intel Xeon).", "a search for single sites' forms with the learned potential PET-OMat-S 1.0, which only proposes structures (111 atoms): 325 s on 4 vCPUs (Intel Xeon).", "a r²SCAN relaxation in VASP (111 atoms): 3,495 s on 32 vCPUs (Intel Xeon).", "a search for the guest's forms at a vacancy with the learned potential PET-MAD-S 1.6, which only proposes structures, 2 runs (112 atoms): 292 to 454 s each on 8 vCPUs (AMD EPYC, Intel Xeon).", "a search for the guest's forms at a vacancy with the learned potential PET-OMat-S 1.0, which only proposes structures (112 atoms): 169 s on 8 vCPUs (Intel Xeon)."]}